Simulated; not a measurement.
{"material": "P6₃/mmc Er(10-11) on C2/c Y₂GeO₅(10-1)", "family": "metals on semiconductors and insulators", "design": {"substrate": "Y2GeO5", "film": "Er", "fit": 1}, "method": "One abrupt interface between two stoichiometric slabs in vacuum, at 0 K, with the film strained to the substrate. Indices are on the axes of each space group's standard setting. Each crystal was relaxed beforehand in r²SCAN+rVV10 in VASP. The learned potential PET-MAD ranked its faces and endings, and with D3 chose the arrangement, and but for magnetic metals and some other magnets set the film's thinning and inner displacements and each slab's far face, which DFT holds as they are. r²SCAN+rVV10 in our DFT code (PAW, 480 eV, dipole correction) relaxed up to 6 Å on each side of the interface, and the same atoms of each slab alone, for up to three pairs of endings. The values are those of the pair with the highest work of separation less the cost of its two cuts, which is the potential's less what the bare slabs gain in DFT. Band edges are those of the unstrained bulk crystals in HSE06, plus any spin–orbit shift from r²SCAN in VASP, lined up by the atoms' potentials in each slab's middle, and followed to the interface along any field there.", "check_against_measurements": {"summary": "The barriers were compared with published measurements on 249 pairs, whatever face was measured and with a pair's two barriers related by its measured gap, and were 0.45 eV off for electrons and 0.53 for holes (root mean square), with the largest misses on wide gaps. Their differences between two substrates under one metal beat predicting none, though for electrons only narrowly without the gaps of over 5 eV, but those between two metals on one substrate didn't: they were 0.44 eV off against 0.38, though 70% of those measured at 0.2 eV or more had the right sign. The works were compared with those of 62 pairs, mostly from liquid drops on ceramics or glass and then raised by 28% (the median by which the solid metals' calculated surface energies exceed their liquids' measured surface tensions), and were 0.76 J/m² too high on average, most of all on nitrides, SiC and diamond, and their differences were worse than predicting none (1.04 against 0.54 J/m²). The dipole is unchecked. Where two metals' barriers were calculated to differ by 0.65 eV or more, the measured difference was typically a third of that, so a ranking of metals is the calculation's, and may not hold in real contacts. The 25 electron barriers that were calculated at 0.6 eV or less, with 1.5 eV or more for holes, were 0.5 eV too low on average. About a fifth of the library was added after this comparison: most of its magnets, ordered alloys and semimetals, every crystal of over 24 atoms, and those with Pr, Nd or a noble gas. Eleven electron barriers with those metals, seven of them Cr's, were then 0.77 eV off, or 0.43 without Cr on BN, which was 2.2 eV too low. Three more were stopped unfinished.", "properties": {"electron barrier": {"bar": "missed, with an error in a change of substrate of 0.63 eV, against a bar of 0.40 and 1.31 for predicting no change", "least_change_taken_as_resolved": "0.65 eV"}, "hole barrier": {"bar": "missed, with an error in a change of substrate of 0.80 eV, against a bar of 0.40 and 1.71 for predicting no change", "least_change_taken_as_resolved": "0.8 eV"}}, "failed": {"a barrier's change between two metals on one substrate": "an error of 0.44 eV, against a bar of 0.40 and 0.38 for predicting no change", "work of separation": "an error in a change of 1.04 J/m², against a bar of 0.45 and 0.54 for predicting no change"}}, "known_limit": "Against measurements of liquid metals on crystals with a gap, this method's works of separation did worse than predicting no change. They are those of ideal, clean faces, and can be many times the measured ones, above all on diamond, SiC and nitrides. Where our DFT code holds a lanthanide's 4f shell in the core, it uses pslibrary's PAW files with an added f projector. That projector was set by agreement with VASP, so a repeat in VASP isn't wholly independent. Our DFT code often warns that a k-mesh, which is shifted off Γ, lacks the crystal's symmetry. For 107 bulk crystals with that warning, the HSE06 gaps were within 0.1 eV of VASP's. Its effect on the slabs is untested.", "warnings": ["The 4f electrons of Er are held in the core, as for a trivalent atom, by pslibrary's PAW files with an added f projector that was set by agreement with VASP.", "Only those faces of Y₂GeO₅ that have small cells were tried, so it may have one of lower energy.", "Nothing tests how far the two crystals would react in time, or whether this interface could be grown. Other faces, endings or oxygen contents can give very different values."], "caution": "Some of these results are doubtful; see the notes after them.", "substrate": {"formula": "Y2GeO5", "space_group": "C2/c", "lattice_lengths_A": [14.874, 6.804, 10.409], "face": "(10-1)", "cells_in_the_ending": 1, "outer_planes_before_relaxing": "O₂, Y₂O₂ at 0.4 Å, Ge₂O₂ at 1.0 Å, Y₂O₂ at 1.9 Å", "on_the_relaxed_bare_face": "each element's outermost atom lies at a depth of 0.0 Å for O, 0.7 Å for Y and 0.9 Å for Ge", "hse06_gap_eV": 5.86, "r2scan_rvv10_gap_without_spin_orbit_coupling_eV": 4.73, "spin_orbit_coupling_included": true, "bare_ionisation_energy_eV": 8.14, "bare_electron_affinity_eV": 2.28}, "film": {"formula": "Er", "space_group": "P6_3/mmc", "lattice_lengths_A": [3.568, 3.568, 5.516], "face": "(10-11)", "cells_in_the_ending": 1, "outer_planes_before_relaxing": "Er, Er at 0.4 Å, Er at 2.7 Å", "note": "The lattice lengths are the unstrained crystal's, and the bare levels the strained film's.", "bare_work_function_eV": 3.34}, "fit": "4 cells of Er(10-11) on 1 of Y₂GeO₅(10-1), with [1-210] along [010], in 87.6 Å² and 168 atoms; the film is strained by +1.8% and −4.7% in the plane and +1.0% along its normal", "values": {"electron_barrier_eV": 0.9, "hole_barrier_eV": 4.96, "work_of_separation_J_per_m2": 2.69, "shortest_distance_across_A": 2.17, "interface_dipole_eV": 0.16}, "standard_errors": {}, "definitions": {"electron_barrier_eV": "The substrate's conduction edge less the Fermi level.", "hole_barrier_eV": "The Fermi level less the substrate's valence edge.", "work_of_separation_J_per_m2": "The energy to part the interface into two relaxed slabs, with the film still strained.", "shortest_distance_across_A": "The shortest distance between an atom of the substrate and one of the film.", "interface_dipole_eV": "How far joining raises the film's levels against the substrate's, from where a common vacuum level puts them."}, "search": ["the learned potential PET-MAD, with D3's dispersion, relaxed 32 placings, and has a work of separation of 2.66 J/m² for this one", "Y₂GeO₅ ends, before relaxing and in one cell of its face, in O₂, Y₂O₂ at 0.4 Å, Ge₂O₂ at 1.0 Å, Y₂O₂ at 1.9 Å", "Er ends, before relaxing and in one cell of its face, in Er, Er at 0.4 Å, Er at 2.7 Å", "the potential has no spin, and was given Y in place of Er"], "other_endings": [], "bonding": "shortest distance across 2.17 Å (Er–O, the film's atom first); contacts within 1.17 times their covalent radii and 0.7 Å of both atoms' shortest: Er–O 13.7 per nm² at 2.17–2.40 Å, Er–Ge 2.3 per nm² at 3.03 Å", "structure": {"cell_A": [[6.804, 0.0, 0.0], [0.0, 12.879, 0.0], [0.0, 0.0, 48.0]], "symbols": "O O O O Y Y O O Ge Ge Y Y O O O O O O O O Y Y Ge Ge O O Y Y O O O O O O O O Y Y O O Ge Ge Y Y O O O O O O O O Y Y Ge Ge O O Y Y O O O O O O O O Y Y O O Ge Ge Y Y O O O O O O O O Y Y Ge Ge O O Y Y O O O O O O O O Y Y O O Ge Ge Y Y O O O O O O O O Y Y Ge Ge O O Y Y O O O O Er Er Er Er Er Er Er Er Er Er Er Er Er Er Er Er Er Er Er Er Er Er Er Er Er Er Er Er Er Er Er Er Er Er Er Er Er Er Er Er", "substrate_atoms": 128, "positions_from_the_learned_potential_A": [[1.63, 6.47, 7.5], [1.79, 0.03, 7.49], [0.5, 9.28, 7.32], [2.93, 2.85, 7.35], [1.6, 4.4, 8.09], [1.81, 10.84, 8.08], [3.9, 10.44, 8.38], [6.31, 4.01, 8.38], [0.85, 7.83, 8.22], [2.56, 1.39, 8.23], [5.95, 1.99, 9.19], [4.25, 8.42, 9.19], [1.99, 8.57, 9.4], [1.4, 2.13, 9.4], [3.96, 0.9, 9.2], [6.25, 7.34, 9.18], [6.32, 12.65, 9.78], [3.88, 6.21, 9.79], [1.36, 4.98, 10.28], [2.04, 11.42, 10.28], [4.31, 11.71, 10.15], [5.9, 5.28, 10.15], [2.77, 5.74, 11.05], [0.63, 12.18, 11.04], [6.06, 3.07, 11.02], [4.14, 9.51, 11.02], [1.75, 9.24, 11.55], [1.66, 2.79, 11.55], [3.41, 4.28, 11.77], [6.8, 10.72, 11.77], [2.37, 7.05, 12.09], [1.04, 0.61, 12.09], [4.43, 12.03, 12.45], [5.78, 5.59, 12.44], [3.41, 1.9, 12.79], [6.79, 8.34, 12.79], [5.05, 9.83, 13.0], [5.15, 3.39, 13.0], [0.67, 3.07, 13.48], [2.73, 9.5, 13.48], [4.05, 0.45, 13.53], [6.16, 6.89, 13.53], [2.51, 7.35, 14.3], [0.89, 0.91, 14.3], [5.44, 1.17, 14.36], [4.77, 7.61, 14.36], [0.49, 6.39, 14.77], [2.91, 12.83, 14.77], [2.91, 5.19, 14.87], [0.49, 11.63, 14.87], [4.77, 10.41, 15.27], [5.44, 3.97, 15.27], [0.89, 4.23, 15.34], [2.51, 10.67, 15.34], [6.16, 11.14, 16.11], [4.05, 4.7, 16.11], [2.73, 8.52, 16.15], [0.67, 2.08, 16.15], [5.15, 1.76, 16.64], [5.05, 8.2, 16.64], [6.79, 9.68, 16.85], [3.41, 3.24, 16.85], [5.75, 12.45, 17.16], [4.46, 6.01, 17.16], [1.05, 4.54, 17.58], [2.35, 10.98, 17.58], [0.01, 7.31, 17.89], [3.39, 0.87, 17.89], [1.65, 2.36, 18.1], [1.75, 8.8, 18.1], [4.07, 8.48, 18.59], [6.13, 2.04, 18.59], [0.65, 5.86, 18.63], [2.75, 12.3, 18.63], [5.91, 12.76, 19.41], [4.29, 6.32, 19.41], [2.03, 6.58, 19.47], [1.37, 0.14, 19.47], [3.89, 11.8, 19.87], [6.31, 5.36, 19.87], [6.31, 10.6, 19.98], [3.89, 4.16, 19.98], [1.37, 2.94, 20.38], [2.03, 9.38, 20.38], [4.29, 9.64, 20.44], [5.91, 3.2, 20.44], [2.75, 3.67, 21.21], [0.65, 10.11, 21.21], [6.13, 1.05, 21.26], [4.07, 7.49, 21.26], [1.75, 7.17, 21.74], [1.65, 0.73, 21.74], [3.39, 2.21, 21.97], [0.01, 8.65, 21.97], [2.32, 4.97, 22.27], [1.08, 11.41, 22.27], [4.41, 9.92, 22.72], [5.8, 3.47, 22.72], [3.33, 12.69, 23.16], [0.07, 6.25, 23.17], [5.06, 7.75, 23.19], [5.14, 1.31, 23.19], [0.7, 1.08, 23.74], [2.7, 7.52, 23.74], [4.16, 11.26, 23.76], [6.05, 4.82, 23.75], [2.27, 5.33, 24.48], [1.13, 11.77, 24.48], [5.63, 12.02, 24.36], [4.57, 5.58, 24.36], [0.2, 4.43, 25.19], [3.2, 10.87, 25.19], [2.78, 3.27, 25.22], [0.62, 9.7, 25.22], [4.97, 8.2, 25.52], [5.24, 1.77, 25.52], [0.77, 2.25, 25.55], [2.64, 8.69, 25.55], [6.41, 8.89, 26.52], [3.8, 2.44, 26.52], [2.67, 6.5, 26.4], [0.73, 0.07, 26.4], [5.33, 12.47, 26.57], [4.87, 6.02, 26.57], [6.4, 5.93, 28.18], [3.81, 12.37, 28.19], [5.66, 10.37, 27.39], [4.55, 3.92, 27.4], [0.85, 3.71, 40.68], [0.84, 7.12, 40.3], [5.94, 5.21, 38.02], [5.94, 8.64, 37.59], [0.84, 6.74, 35.15], [5.94, 3.76, 34.74], [6.05, 8.26, 32.46], [1.02, 5.33, 31.85], [6.32, 3.85, 28.92], [5.15, 7.03, 29.71], [2.55, 10.15, 40.68], [2.54, 0.68, 40.3], [0.84, 11.65, 38.02], [0.84, 2.21, 37.59], [2.54, 0.31, 35.15], [0.84, 10.2, 34.74], [0.76, 1.92, 31.96], [2.37, 11.78, 31.85], [0.38, 10.02, 29.27], [1.76, 0.37, 28.34], [4.25, 3.71, 40.68], [4.24, 7.12, 40.3], [2.54, 5.21, 38.02], [2.54, 8.64, 37.59], [4.24, 6.74, 35.15], [2.54, 3.76, 34.74], [2.63, 8.36, 31.94], [4.43, 5.08, 32.03], [3.02, 3.57, 29.27], [1.64, 6.8, 28.34], [5.95, 10.15, 40.68], [5.94, 0.68, 40.3], [4.24, 11.65, 38.02], [4.24, 2.21, 37.59], [5.94, 0.31, 35.15], [4.24, 10.2, 34.74], [4.14, 1.82, 32.46], [5.75, 11.5, 32.04], [3.89, 10.29, 28.92], [5.07, 0.58, 29.71]], "relaxed_positions_A": [[1.63, 6.47, 7.5], [1.79, 0.03, 7.49], [0.5, 9.28, 7.32], [2.93, 2.85, 7.35], [1.6, 4.4, 8.09], [1.81, 10.84, 8.08], [3.9, 10.44, 8.38], [6.31, 4.01, 8.38], [0.85, 7.83, 8.22], [2.56, 1.39, 8.23], [5.95, 1.99, 9.19], [4.25, 8.42, 9.19], [1.99, 8.57, 9.4], [1.4, 2.13, 9.4], [3.96, 0.9, 9.2], [6.25, 7.34, 9.18], [6.32, 12.65, 9.78], [3.88, 6.21, 9.79], [1.36, 4.98, 10.28], [2.04, 11.42, 10.28], [4.31, 11.71, 10.15], [5.9, 5.28, 10.15], [2.77, 5.74, 11.05], [0.63, 12.18, 11.04], [6.06, 3.07, 11.02], [4.14, 9.51, 11.02], [1.75, 9.24, 11.55], [1.66, 2.79, 11.55], [3.41, 4.28, 11.77], [6.8, 10.72, 11.77], [2.37, 7.05, 12.09], [1.04, 0.61, 12.09], [4.43, 12.03, 12.45], [5.78, 5.59, 12.44], [3.41, 1.9, 12.79], [6.79, 8.34, 12.79], [5.05, 9.83, 13.0], [5.15, 3.39, 13.0], [0.67, 3.07, 13.48], [2.73, 9.5, 13.48], [4.05, 0.45, 13.53], [6.16, 6.89, 13.53], [2.51, 7.35, 14.3], [0.89, 0.91, 14.3], [5.44, 1.17, 14.36], [4.77, 7.61, 14.36], [0.49, 6.39, 14.77], [2.91, 12.83, 14.77], [2.91, 5.19, 14.87], [0.49, 11.63, 14.87], [4.77, 10.41, 15.27], [5.44, 3.97, 15.27], [0.89, 4.23, 15.34], [2.51, 10.67, 15.34], [6.16, 11.14, 16.11], [4.05, 4.7, 16.11], [2.73, 8.52, 16.15], [0.67, 2.08, 16.15], [5.15, 1.76, 16.64], [5.05, 8.2, 16.64], [6.79, 9.68, 16.85], [3.41, 3.24, 16.85], [5.75, 12.45, 17.16], [4.46, 6.01, 17.16], [1.05, 4.54, 17.58], [2.35, 10.98, 17.58], [0.01, 7.31, 17.89], [3.39, 0.87, 17.89], [1.65, 2.36, 18.1], [1.75, 8.8, 18.1], [4.07, 8.48, 18.59], [6.13, 2.04, 18.59], [0.65, 5.86, 18.63], [2.75, 12.3, 18.63], [5.91, 12.76, 19.41], [4.29, 6.32, 19.41], [2.03, 6.58, 19.47], [1.37, 0.14, 19.47], [3.89, 11.8, 19.87], [6.31, 5.36, 19.87], [6.31, 10.6, 19.98], [3.89, 4.16, 19.98], [1.37, 2.94, 20.38], [2.03, 9.38, 20.38], [4.29, 9.64, 20.44], [5.91, 3.2, 20.44], [2.75, 3.67, 21.21], [0.65, 10.11, 21.21], [6.13, 1.05, 21.26], [4.07, 7.49, 21.26], [1.75, 7.17, 21.74], [1.65, 0.73, 21.74], [3.4, 2.21, 21.93], [0.0, 8.65, 21.93], [2.32, 4.98, 22.25], [1.08, 11.42, 22.25], [4.43, 9.95, 22.68], [5.77, 3.51, 22.68], [3.36, 12.71, 23.1], [0.04, 6.27, 23.1], [5.06, 7.78, 23.22], [5.14, 1.34, 23.22], [0.7, 1.06, 23.7], [2.7, 7.5, 23.7], [4.14, 11.27, 23.74], [6.07, 4.84, 23.75], [2.34, 5.3, 24.48], [1.06, 11.74, 24.48], [5.59, 12.04, 24.4], [4.62, 5.6, 24.4], [0.29, 4.4, 25.1], [3.11, 10.84, 25.09], [2.85, 3.21, 25.12], [0.55, 9.65, 25.12], [4.9, 8.29, 25.46], [5.31, 1.85, 25.46], [0.84, 2.25, 25.53], [2.56, 8.69, 25.53], [6.37, 8.9, 26.5], [3.84, 2.46, 26.5], [2.58, 6.5, 26.38], [0.82, 0.06, 26.38], [5.4, 12.6, 26.61], [4.81, 6.16, 26.61], [6.33, 5.92, 28.19], [3.88, 12.36, 28.2], [5.76, 10.45, 27.35], [4.44, 4.01, 27.35], [0.85, 3.72, 40.31], [0.85, 7.13, 39.93], [5.95, 5.22, 37.65], [5.95, 8.65, 37.23], [0.85, 6.75, 34.78], [5.95, 3.77, 34.37], [6.04, 8.31, 32.26], [1.04, 5.42, 31.6], [6.26, 3.83, 28.8], [5.06, 7.05, 29.65], [2.56, 10.16, 40.31], [2.55, 0.69, 39.93], [0.85, 11.66, 37.65], [0.85, 2.21, 37.23], [2.55, 0.31, 34.78], [0.85, 10.2, 34.37], [0.81, 2.0, 31.76], [2.36, 11.86, 31.6], [0.42, 9.99, 29.2], [1.84, 0.31, 28.3], [4.26, 3.72, 40.31], [4.25, 7.13, 39.93], [2.55, 5.22, 37.65], [2.55, 8.65, 37.23], [4.25, 6.75, 34.78], [2.55, 3.77, 34.37], [2.59, 8.43, 31.76], [4.44, 5.09, 31.87], [2.98, 3.55, 29.19], [1.57, 6.74, 28.3], [5.96, 10.16, 40.31], [5.95, 0.69, 39.93], [4.25, 11.66, 37.65], [4.25, 2.21, 37.23], [5.95, 0.31, 34.78], [4.25, 10.2, 34.37], [4.16, 1.87, 32.26], [5.76, 11.53, 31.87], [3.94, 10.27, 28.8], [5.14, 0.62, 29.65]], "largest_force_eV_per_A": 0.032}, "notes_on_the_results": {"warnings": ["The joined cell has rearranged, moving an atom of O in Y₂GeO₅ by 2.1 Å, and another search could end elsewhere.", "The crystals have begun to react or mix, and the values include that. These atoms have lost at least half of their shortest bonds to their own crystal, and are bonded to the other: 2 O of Y₂GeO₅ (from Ge to Er)."]}, "run_times": ["structure search with the learned potential PET-MAD and D3 (168 atoms): 494 s on 16 vCPUs (Intel Xeon).", "r²SCAN+rVV10 potentials and edges of a bulk crystal in our DFT code (32 atoms): 24 s on 16 vCPUs (Intel Xeon).", "HSE06 band edges of a bulk crystal in our DFT code (32 atoms): 8 s on 60 vCPUs (AMD EPYC).", "r²SCAN+rVV10 relaxation of a slab in our DFT code, 3 runs (40 to 168 atoms): 115 to 3,441 s each on 16 vCPUs (Intel Xeon).", "r²SCAN+rVV10 single point of a slab in our DFT code (168 atoms): 764 s on 60 vCPUs (Intel Xeon).", "r²SCAN+rVV10 single point of a slab in our DFT code, 2 runs (40 to 128 atoms): 87 to 265 s each on 16 vCPUs (AMD EPYC, Intel Xeon)."]}